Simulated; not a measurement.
{"series": "Diffusion of Ar along grain boundaries of Ru (hcp)", "what_changes": "the boundary", "about": "These values are gathered from the members' own records, and the series may have further members that aren't given here. A pair of members is compared in the methods that have both. The methods disagree on it if two put it in opposite orders, each by more than any stated margin, and it's otherwise too close to tell if one is within that margin. Signs are counted likewise. A percentage is null where the mean size is within the margin. Agreement between methods doesn't show that they're right.", "quantities": [{"quantity": "activation energy in the easiest direction, in eV", "methods_and_checks": ["r²SCAN forms and saddles in the DFT code, from a learned potential's search, with the other methods as single points on those structures, scaled to their own lattices. They're at 0 K, with one defect in a small periodic cell. Each activation energy counts from the lowest state in its own cell, so a boundary that binds the mover can have a higher one than the crystal and still carry more. H, B, C, N and O were made to travel only as interstitials. This sort missed its lab check, of activation energies in metals. Differences between guests in one metal were off by 0.41 eV, or 148% of their measured size. Differences between metals' self-diffusion were off by 0.50 eV, or 54% of their measured size. Most guests' measurements are of the triple product, which includes segregation, and were compared with the route's top over the guest in the perfect crystal. The median of three of our higher-energy boundaries stood for a polycrystal. Each was taken in its easiest direction, though a real polycrystal needs the harder ones too."], "members": [{"member": "(10-11)[1-210] symmetric tilt boundary", "r²SCAN": 3.08, "PBEsol": 3.33, "RPBE": 2.88}, {"member": "(11-22)[1-100] symmetric tilt boundary", "r²SCAN": 3.14, "PBEsol": 3.32, "RPBE": 2.95}, {"member": "(10-12)[1-210] symmetric tilt boundary", "r²SCAN": 3.28, "PBEsol": 3.48, "RPBE": 3.06}, {"member": "(11-21)[1-100] symmetric tilt boundary", "r²SCAN": 2.78, "PBEsol": 2.96, "RPBE": 2.6}, {"member": "Σ7 (21-30)[0001] symmetric tilt boundary", "r²SCAN": 3.21, "PBEsol": 3.33, "RPBE": 3.02}], "agreement": {"margin": 0.05, "all methods": {"on_each_member's_sign": {"agree": 5, "disagree": 0}, "on_each_pair's_order": {"agree": 6, "disagree": 0, "too_close_to_tell": 4}}, "PBEsol against r²SCAN": {"on_each_member's_sign": {"agree": 5, "disagree": 0}, "on_each_pair's_order": {"agree": 7, "disagree": 0, "too_close_to_tell": 3}, "mean_difference": 0.186, "mean_absolute_difference_as_percent_of_the_mean_size": 6.0, "mean_absolute_difference_in_changes_between_members_as_percent_of_their_mean_size": 24.8}, "RPBE against r²SCAN": {"on_each_member's_sign": {"agree": 5, "disagree": 0}, "on_each_pair's_order": {"agree": 9, "disagree": 0, "too_close_to_tell": 1}, "mean_difference": -0.196, "mean_absolute_difference_as_percent_of_the_mean_size": 6.3, "mean_absolute_difference_in_changes_between_members_as_percent_of_their_mean_size": 8.0}}}, {"quantity": "segregation energy of the lowest state, in eV (negative where it's bound)", "methods_and_checks": ["r²SCAN forms and saddles in the DFT code, from a learned potential's search, with the other methods as single points on those structures, scaled to their own lattices. They're at 0 K, with one defect in a small periodic cell. Each activation energy counts from the lowest state in its own cell, so a boundary that binds the mover can have a higher one than the crystal and still carry more. H, B, C, N and O were made to travel only as interstitials. This sort missed its lab check, of activation energies in metals. Differences between guests in one metal were off by 0.41 eV, or 148% of their measured size. Differences between metals' self-diffusion were off by 0.50 eV, or 54% of their measured size. Most guests' measurements are of the triple product, which includes segregation, and were compared with the route's top over the guest in the perfect crystal. The median of three of our higher-energy boundaries stood for a polycrystal. Each was taken in its easiest direction, though a real polycrystal needs the harder ones too."], "members": [{"member": "(10-11)[1-210] symmetric tilt boundary", "r²SCAN": -0.96, "PBEsol": -0.91, "RPBE": -0.86}, {"member": "(11-22)[1-100] symmetric tilt boundary", "r²SCAN": -1.11, "PBEsol": -1.06, "RPBE": -1.02}, {"member": "(10-12)[1-210] symmetric tilt boundary", "r²SCAN": -1.56, "PBEsol": -1.41, "RPBE": -1.46}, {"member": "(11-21)[1-100] symmetric tilt boundary", "r²SCAN": -1.26, "PBEsol": -1.18, "RPBE": -1.12}, {"member": "Σ7 (21-30)[0001] symmetric tilt boundary", "r²SCAN": -3.22, "PBEsol": -3.0, "RPBE": -3.01}], "agreement": {"margin": 0.05, "all methods": {"on_each_member's_sign": {"agree": 5, "disagree": 0}, "on_each_pair's_order": {"agree": 10, "disagree": 0}}, "PBEsol against r²SCAN": {"on_each_member's_sign": {"agree": 5, "disagree": 0}, "on_each_pair's_order": {"agree": 10, "disagree": 0}, "mean_difference": 0.11, "mean_absolute_difference_as_percent_of_the_mean_size": 6.8, "mean_absolute_difference_in_changes_between_members_as_percent_of_their_mean_size": 8.9}, "RPBE against r²SCAN": {"on_each_member's_sign": {"agree": 5, "disagree": 0}, "on_each_pair's_order": {"agree": 10, "disagree": 0}, "mean_difference": 0.128, "mean_absolute_difference_as_percent_of_the_mean_size": 7.9, "mean_absolute_difference_in_changes_between_members_as_percent_of_their_mean_size": 5.6}}}, {"quantity": "activation energy in the easiest direction less the perfect crystal's, in eV", "methods_and_checks": ["r²SCAN forms and saddles in the DFT code, from a learned potential's search, with the other methods as single points on those structures, scaled to their own lattices. They're at 0 K, with one defect in a small periodic cell. Each activation energy counts from the lowest state in its own cell, so a boundary that binds the mover can have a higher one than the crystal and still carry more. H, B, C, N and O were made to travel only as interstitials. This sort missed its lab check, of activation energies in metals. Differences between guests in one metal were off by 0.41 eV, or 148% of their measured size. Differences between metals' self-diffusion were off by 0.50 eV, or 54% of their measured size. Most guests' measurements are of the triple product, which includes segregation, and were compared with the route's top over the guest in the perfect crystal. The median of three of our higher-energy boundaries stood for a polycrystal. Each was taken in its easiest direction, though a real polycrystal needs the harder ones too."], "members": [{"member": "(10-11)[1-210] symmetric tilt boundary", "r²SCAN": -0.64, "PBEsol": -0.74, "RPBE": -0.63}, {"member": "(11-22)[1-100] symmetric tilt boundary", "r²SCAN": -0.58, "PBEsol": -0.76, "RPBE": -0.56}, {"member": "(10-12)[1-210] symmetric tilt boundary", "r²SCAN": -0.44, "PBEsol": -0.6, "RPBE": -0.45}, {"member": "(11-21)[1-100] symmetric tilt boundary", "r²SCAN": -0.94, "PBEsol": -1.11, "RPBE": -0.91}, {"member": "Σ7 (21-30)[0001] symmetric tilt boundary", "r²SCAN": -0.51, "PBEsol": -0.75, "RPBE": -0.49}], "agreement": {"margin": 0.05, "all methods": {"on_each_member's_sign": {"agree": 5, "disagree": 0}, "on_each_pair's_order": {"agree": 6, "disagree": 0, "too_close_to_tell": 4}}, "PBEsol against r²SCAN": {"on_each_member's_sign": {"agree": 5, "disagree": 0}, "on_each_pair's_order": {"agree": 7, "disagree": 0, "too_close_to_tell": 3}, "mean_difference": -0.17, "mean_absolute_difference_as_percent_of_the_mean_size": 27.3, "mean_absolute_difference_in_changes_between_members_as_percent_of_their_mean_size": 26.5}, "RPBE against r²SCAN": {"on_each_member's_sign": {"agree": 5, "disagree": 0}, "on_each_pair's_order": {"agree": 9, "disagree": 0, "too_close_to_tell": 1}, "mean_difference": 0.014, "mean_absolute_difference_as_percent_of_the_mean_size": 2.9, "mean_absolute_difference_in_changes_between_members_as_percent_of_their_mean_size": 8.0}}}, {"quantity": "activation energy of that mover's dilute flux in the easiest direction less the perfect crystal's, in eV (with the segregation energy counted)", "methods_and_checks": ["r²SCAN forms and saddles in the DFT code, from a learned potential's search, with the other methods as single points on those structures, scaled to their own lattices. They're at 0 K, with one defect in a small periodic cell. Each activation energy counts from the lowest state in its own cell, so a boundary that binds the mover can have a higher one than the crystal and still carry more. H, B, C, N and O were made to travel only as interstitials. This sort missed its lab check, of activation energies in metals. Differences between guests in one metal were off by 0.41 eV, or 148% of their measured size. Differences between metals' self-diffusion were off by 0.50 eV, or 54% of their measured size. Most guests' measurements are of the triple product, which includes segregation, and were compared with the route's top over the guest in the perfect crystal. The median of three of our higher-energy boundaries stood for a polycrystal. Each was taken in its easiest direction, though a real polycrystal needs the harder ones too."], "members": [{"member": "(10-11)[1-210] symmetric tilt boundary", "r²SCAN": -1.6, "PBEsol": -1.65, "RPBE": -1.49}, {"member": "(11-22)[1-100] symmetric tilt boundary", "r²SCAN": -1.69, "PBEsol": -1.82, "RPBE": -1.58}, {"member": "(10-12)[1-210] symmetric tilt boundary", "r²SCAN": -2.0, "PBEsol": -2.0, "RPBE": -1.91}, {"member": "(11-21)[1-100] symmetric tilt boundary", "r²SCAN": -2.19, "PBEsol": -2.29, "RPBE": -2.02}, {"member": "Σ7 (21-30)[0001] symmetric tilt boundary", "r²SCAN": -3.73, "PBEsol": -3.75, "RPBE": -3.5}], "agreement": {"margin": 0.05, "all methods": {"on_each_member's_sign": {"agree": 5, "disagree": 0}, "on_each_pair's_order": {"agree": 10, "disagree": 0}}, "PBEsol against r²SCAN": {"on_each_member's_sign": {"agree": 5, "disagree": 0}, "on_each_pair's_order": {"agree": 10, "disagree": 0}, "mean_difference": -0.06, "mean_absolute_difference_as_percent_of_the_mean_size": 2.7, "mean_absolute_difference_in_changes_between_members_as_percent_of_their_mean_size": 7.1}, "RPBE against r²SCAN": {"on_each_member's_sign": {"agree": 5, "disagree": 0}, "on_each_pair's_order": {"agree": 10, "disagree": 0}, "mean_difference": 0.142, "mean_absolute_difference_as_percent_of_the_mean_size": 6.3, "mean_absolute_difference_in_changes_between_members_as_percent_of_their_mean_size": 7.1}}}]}